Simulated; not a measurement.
{"property": "cleavage with guests", "host": "Si", "host_structure": "diamond-cubic", "plane": "(1 1 1)", "guest": "P on Si sites", "coverage": "3.9 per nm², which is 1 in 2 of the plane's own cells", "series": ["The cleavage of diamond-cubic Si on (1 1 1), with guests on Si sites, 1 in 2 cells", "The cleavage of diamond-cubic Si on (1 1 1), with P on Si sites"], "definition": "The guests lie in an ordered sheet at the cut. The work of separation is the energy to part the crystal at a cut, per unit area, and so is the sum of the two new faces' energies. The rigid one moves the two sides apart with no atom relaxed, and the traction is its slope with the opening. The relaxed work's change for each guest is the guest's energy on the new face less that in the crystal, which is the segregation energy in Rice and Wang's theory of embrittlement. A negative one weakens the crystal. The number of guests is fixed, as in a fast fracture, and every cell is neutral. The relaxed work takes them from their lowest form in the crystal to their lowest on a face, and the rigid one parts the crystal as it has relaxed around them. The rigid values are those of one cut. The cut one layer further along, or one that leaves the guests on the other half, can be weaker. Other defects of the same atoms in the crystal, such as an interstitial guest beside a vacancy, weren't searched, and may be lower. The z axis is the plane's normal, so a slab's upper face is (1 1 1).", "method": "r²SCAN in VASP 6.6.1 (a patched build), on 24 sites that are 18.8 Å thick, in a cell of 3.85 × 6.66 Å, with about 12.5 Å of vacuum once they're apart. The learned potential PET-MAD ranked the plane's cuts, of which r²SCAN's lowest was taken, and searched the clean faces for a reconstruction in this cell. It then relaxed the guest from the faces' outermost Si sites, and from each sort of Si site in the crystal, in 70 relaxations. r²SCAN relaxed the lowest forms, and every value and structure here is DFT's. In the crystal the plane's lattice and the cell's lean were held, and its height relaxed on the coarser mesh, so the traction at no opening isn't quite zero. Moments were tried with the guest in the crystal and on a face. Proposed forms in which a layer peels off, or a whole dense plane of a clean face slides onto other sites, were left out, since in a metastable crystal they begin another phase. The slab's middle, with 8 of its atoms, was held as in the crystal. The rest was relaxed on 16 k-points, and the energy is on 48 k-points, with Gaussian smearing of 0.1 eV and, where its faces differ, a dipole correction. A relaxation had that only if the slab has a gap and its two vacuum levels differ by over 1 eV. The closed cell has the same points in the plane, and its cut was opened by lengthening its third vector, with fewer points along that as it opens. All values are from plane waves to 600 eV and the PAW datasets Si and P_h. Stresses were corrected for the basis's Pulay stress. Moments, parallel on each face, were tried on the atoms that lose bonds, in the rigid cut and in any low slab with a gap under 0.6 eV. A magnetic state is given if it's over 4 meV lower, so where moments are just setting in, a traction can be too high by a few per cent of the peak. PBEsol and r²SCAN+rVV10 repeated the key energies, and the traction at r²SCAN's peak, as single points on its structures, strained to their own lattices, but for r²SCAN+rVV10, which is on r²SCAN's. HSE06 repeated the relaxed work on the unstrained structures and 8 k-points, with r²SCAN's change to the finer mesh added. The other functionals had the starting moments of r²SCAN's magnetic states, and tried no others. Bader's charges are from critic2. Its grid moves them by up to 0.05 e among the perfect crystal's like atoms, whose mean is given. In Si's buckled faces they make the raised atoms positive, though those are usually held to take the electrons, so they aren't a measure of how the dangling bonds are filled. Neighbours are listed out to 2.87 Å, or to 1.22 times the nearest one's distance if that is more, and gaps are those on the k-mesh. There is no spin–orbit coupling, zero-point motion or temperature.", "known_errors": "Values of this sort haven't been checked against measurements. In a few tests, a finer k-mesh, a thicker slab or single points in a second code, our DFT code, moved a guest's change in the relaxed work by about 0.01 eV, or under 1% of its cell's work. A harder search of 9 random cases moved none by over 0.01 eV. Those forms are included, but a face, or a guest on a site, may have a lower one too. The changes in the rigid work and the traction depend far more on the guest's form, and on how it lies to the cut: with N in AlN, two equally low forms give the first as 0.0 and −1.0 eV. ", "doubts": ["Some of these results are doubtful; see the notes after them."], "change_in_the_relaxed_work_eV_per_guest": {"r2SCAN": -1.53, "PBEsol": -1.09, "r2SCAN+rVV10": -1.5, "HSE06": -1.61}, "agreement_on_that_change": "The methods agree on the sign. They span 0.52 eV, or 36% of their mean size.", "change_in_the_relaxed_work_percent": {"r2SCAN": -31.6, "PBEsol": -24.0, "r2SCAN+rVV10": -28.3, "HSE06": -32.9}, "change_in_the_rigid_work_eV_per_guest": {"r2SCAN": -1.58, "PBEsol": -1.39, "r2SCAN+rVV10": -1.55}, "change_in_the_peak_traction_percent": {"r2SCAN": -21.8, "PBEsol": -18.2, "r2SCAN+rVV10": -20.7}, "agreement_on_the_traction's_change": "The methods agree on the sign. They span 3.6 percentage points, or 18% of their mean size.", "relaxed_work_of_separation_J_per_m2": {"with_guests": {"r2SCAN": 2.07, "PBEsol": 2.16, "r2SCAN+rVV10": 2.36, "HSE06": 2.05}, "clean": {"r2SCAN": 3.03, "PBEsol": 2.84, "r2SCAN+rVV10": 3.3, "HSE06": 3.06}}, "peak_traction_GPa": {"with_guests": {"r2SCAN": 17.4, "PBEsol": 17.5, "r2SCAN+rVV10": 18.0}, "clean": {"r2SCAN": 22.3, "PBEsol": 21.4, "r2SCAN+rVV10": 22.8}}, "cut": {"bonds_broken_in_the_cell": "2 Si–Si of 2.36 Å", "outermost_atoms": "2 Si on both faces", "gap_between_its_atomic_planes_ang": 2.36}, "perfect_crystal_r2SCAN": {"space_group": "Fd-3m (227)", "conventional_cell_to_which_the_indices_refer": {"a_ang": 5.44}, "gap_eV": 0.8, "atoms": [{"element": "Si", "neighbours_ang": "4 Si at 2.356", "bader_charge_e": 0.0}]}, "guest_in_the_crystal_r2SCAN": {"distance_from_the_cut's_middle_ang": 1.18, "neighbours_ang": "1 Si at 2.312, 3 Si at 2.344", "bader_charge_e": -1.46, "expansion_along_the_normal_on_the_coarser_mesh_ang": -0.12, "that_on_the_finer_mesh_estimated_from_its_remaining_stress_ang": -0.14, "gap_eV": 0.0, "starts_on_the_coarser_mesh": [{"start": "one of the search's", "ended": "as the one given"}, {"start": "a shake of the best", "energy_eV": 0.0}], "structure": {"cell_ang": [[3.847, 0.0, 0.0], [0.0, 6.663, 0.0], [0.0, 0.0, 18.729]], "atoms_ang": ["Si 1.923 1.106 1.135", "Si 3.847 2.217 1.897", "Si 3.847 2.208 4.258", "Si 5.770 3.329 5.036", "Si 5.770 3.331 7.400", "Si 7.693 4.442 8.191", "Si 7.693 4.445 10.549", "Si 9.617 5.552 11.342", "Si 9.617 5.554 13.711", "Si 11.540 6.683 14.468", "Si 11.540 6.663 16.814", "Si 3.847 4.445 1.180", "Si 5.770 5.555 1.927", "Si 5.770 5.562 4.277", "Si 7.693 6.662 5.063", "Si 7.693 6.664 7.413", "Si 9.617 7.773 8.191", "Si 9.617 7.770 10.544", "Si 11.540 8.883 11.316", "Si 11.540 8.889 13.664", "Si 13.463 9.980 14.449", "Si 13.463 9.998 16.790", "Si 15.387 11.089 17.586", "P 13.463 7.778 17.553"]}}, "guest_on_a_face_r2SCAN": {"face": "upper", "height_over_the_host's_outermost_atom_ang": 0.21, "neighbours_ang": "1 Si at 2.318, 2 Si at 2.367", "bader_charge_e": -1.17, "moment_muB": 0.01, "slab_gap_eV": 0.35, "ionisation_energy_of_the_highest_filled_level_which_may_be_a_surface_state_eV": {"upper_face": 5.27, "lower_face": 4.98}, "moment_muB_per_cell": 1.0, "starts_on_the_coarser_mesh": [{"start": "one of the search's", "energy_eV": 0.2, "face": "upper", "height_over_the_host's_outermost_atom_ang": 0.22, "neighbours_ang": "1 Si at 2.312, 2 Si at 2.367"}, {"start": "a trial of moments", "ended": "as the one given"}, {"start": "a shake of the best", "energy_eV": 0.0}], "structure": {"cell_ang": [[3.847, 0.0, 0.0], [0.0, 6.663, 0.0], [0.0, 0.0, 29.0]], "atoms_ang": ["Si 1.921 0.025 6.323", "Si 3.844 1.151 5.849", "Si 3.844 2.287 9.398", "Si 5.767 3.318 10.249", "Si 5.767 3.331 12.532", "Si 7.691 4.442 13.317", "Si 7.691 4.442 15.672", "Si 9.614 5.552 16.458", "Si 9.614 5.556 18.803", "Si 11.537 6.655 19.594", "Si 11.537 6.583 21.957", "Si 13.461 7.765 22.638", "Si 3.844 3.123 7.163", "Si 5.767 4.513 7.115", "Si 5.767 5.482 9.337", "Si 7.691 6.654 10.077", "Si 7.691 6.663 12.532", "Si 9.614 7.773 13.317", "Si 9.614 7.773 15.672", "Si 11.537 8.883 16.458", "Si 11.537 8.884 18.827", "Si 13.461 10.005 19.596", "Si 13.461 10.058 21.949", "P 15.384 11.105 22.846"]}}, "clean_slab_r2SCAN": {"ionisation_energy_of_the_highest_filled_level_which_may_be_a_surface_state_eV": 4.96, "largest_move_from_the_crystal's_sites_ang": 1.61, "gain_over_the_plane's_own_cell_by_reconstructing_J_per_m2": 0.11}, "rigid_opening_with_guests_r2SCAN": {"columns": ["opening_ang", "energy_J_per_m2", "traction_GPa", "gap_eV", "largest_moment_muB"], "rows": ["0 | 0.0 | 0.42 | 0.0 | –", "0.25 | 0.246 | 15.7 | 0.0 | –", "0.39 | 0.483 | 17.4 | 0.0 | –", "0.45 | 0.588 | 17.3 | 0.0 | –", "0.65 | 0.91 | 14.7 | 0.0 | 0.11", "0.9 | 1.239 | 11.9 | 0.0 | 0.19", "1.4 | 1.737 | 8.24 | 0.0 | 0.24", "2.2 | 2.099 | 1.86 | 0.25 | 0.26", "apart | 2.204 | – | 0.42 | 0.26"]}, "rigid_opening_clean_r2SCAN": {"columns": ["opening_ang", "energy_J_per_m2", "traction_GPa", "gap_eV", "largest_moment_muB"], "rows": ["0 | 0.0 | 0.01 | 0.82 | –", "0.25 | 0.252 | 17.1 | 0.8 | –", "0.45 | 0.648 | 21.6 | 0.76 | –", "0.6 | 0.979 | 22.3 | 0.72 | –", "0.65 | 1.09 | 22.2 | 0.69 | –", "0.9 | 1.627 | 20.5 | 0.51 | –", "1.4 | 2.516 | 13.9 | 0.2 | 0.09", "2.2 | 3.051 | 2.63 | 0.53 | 0.24", "apart | 3.193 | – | 0.67 | 0.26"]}, "notes_on_the_results": {"doubts": ["The clean slab's relaxation reaches its held middle, whose bonds changed by up to 4.3% and whose forces reach 0.6 eV/Å. So a thicker slab may give a lower work."]}, "run_times": ["r²SCAN relaxation of the crystal, in VASP (2 atoms): 70 s on 16 vCPUs (AMD EPYC).", "a search of cuts and their faces on the learned potential PET-MAD (12 atoms): 92 s on 16 vCPUs (AMD EPYC).", "r²SCAN relaxation of a slab, in VASP, 6 runs (12 to 24 atoms): 86 to 992 s each on 16 vCPUs (AMD EPYC, Intel Xeon).", "r²SCAN relaxation of a slab, from a shake, in VASP, 3 runs (12 to 24 atoms): 344 to 963 s each on 16 vCPUs (AMD EPYC).", "a search of faces in a wider cell on the learned potential PET-MAD (24 atoms): 247 s on 16 vCPUs (AMD EPYC).", "r²SCAN trial of moments, in VASP, 2 runs (24 atoms): 148 to 760 s each on 16 vCPUs (Intel Xeon).", "a search of a guest's sites on the learned potential PET-MAD (24 atoms): 120 s on 16 vCPUs (AMD EPYC).", "r²SCAN single point of the closed cell, in VASP, 5 runs (24 atoms): 44 to 219 s each on 16 vCPUs (AMD EPYC).", "r²SCAN single point of a slab, in VASP, 6 runs (24 atoms): 121 to 2,047 s each on 16 vCPUs (AMD EPYC, Intel Xeon).", "r²SCAN single point of a partly opened cut, in VASP, 14 runs (24 atoms): 158 to 1,214 s each on 16 vCPUs (AMD EPYC, Intel Xeon).", "PBEsol relaxation of the crystal, in VASP (2 atoms): 32 s on 16 vCPUs (AMD EPYC).", "PBEsol single point of the closed cell, in VASP, 2 runs (24 atoms): 75 to 96 s each on 16 vCPUs (AMD EPYC).", "PBEsol single point of a slab, in VASP, 4 runs (24 atoms): 136 to 412 s each on 16 vCPUs (AMD EPYC, Intel Xeon).", "PBEsol single point of a partly opened cut, in VASP, 2 runs (24 atoms): 81 to 205 s each on 16 vCPUs (AMD EPYC, Intel Xeon).", "r²SCAN+rVV10 single point of the closed cell, in VASP, 2 runs (24 atoms): 147 to 240 s each on 16 vCPUs (AMD EPYC, Intel Xeon).", "r²SCAN+rVV10 single point of a slab, in VASP, 4 runs (24 atoms): 337 to 862 s each on 16 vCPUs (AMD EPYC, Intel Xeon).", "r²SCAN+rVV10 single point of a partly opened cut, in VASP, 2 runs (24 atoms): 289 to 329 s each on 16 vCPUs (AMD EPYC).", "HSE06 single point of the closed cell, in VASP, 2 runs (24 atoms): 188 to 416 s each on 32 vCPUs (AMD EPYC).", "HSE06 single point of a slab, in VASP, 2 runs (24 atoms): 485 to 1,056 s each on 32 vCPUs (AMD EPYC, Intel Xeon).", "r²SCAN relaxation of the crystal with its guest, in VASP (24 atoms): 173 s on 16 vCPUs (AMD EPYC).", "r²SCAN relaxation of the crystal with its guest, from a shake, in VASP (24 atoms): 256 s on 16 vCPUs (AMD EPYC)."]}